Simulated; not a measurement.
{"title": "Electromigration through the bulk of Al2La: activation energies and diffusion coefficients", "crystal": {"formula": "Al2La", "structure": "C15", "space group": "Fd-3m (227)", "r²SCAN conventional cell's edges in Å, and its angles": [8.134, 8.134, 8.134, 90.0, 90.0, 90.0]}, "method": "Plane-wave PAW DFT in our DFT code, in a periodic cell of 96 sites, at the perfect crystal's lattice at 0 K, with no spin–orbit coupling or zero-point energy. The learned potential PET-MAD proposed the starting structures, and gives none of the values. Structures and vibrations are r²SCAN's, without spin, with 0.25 eV of Gaussian smearing and k-points about 0.22 Å⁻¹ apart. Energies are single points on an interpolated mesh that is three times as fine, extrapolated from 0.15 eV of smearing to none, each with a search for lower electronic and magnetic states at 0.39 Å⁻¹. PBEsol and RPBE take those structures, scaled to their own volumes of the crystal. The smooth cutoff's middle is 360 eV in r²SCAN and 360 eV in the others. Each energy is corrected to zero pressure, by r²SCAN's stress and bulk modulus. Saddles are from climbing-image elastic bands, and each carrier counts only the lowest routes that were found.", "lab_check": "This method missed its lab check. The main method differed from the measured values of 12 energies of vacancies' formation and migration by 12% on average; 5 elements' activation energies of self-diffusion by 3% on average; 5 elements' diffusion coefficients at high temperatures by a factor of 6.9 on average (all too low); 7 tracers' activation energies in compounds by 27% on average (5 too high); and 4 tracers' diffusion coefficients in compounds by a factor of 110 on average (all too low). Those are in Al, Co, Cu, Mo, MoSi2, Ni2Si, Ni3Al, NiAl, TiAl and W, and we found no firm value for Ru, Rh or Ir. Only the compounds' tracers were outside our limits. Compounds were taken as exactly stoichiometric, though a slight excess of one element can move their energies by more than these misses.", "our_tests": "In r²SCAN, in five or six crystals of high symmetry, cells of over twice the size moved 24 single defects' formation energies by 2% on average (0.13 eV at most), and 10 vacancies' barriers by 2% (0.08 eV). One of those cells' 9 searches for an interstitial missed its lowest form, by 0.2 eV. Denser k-points moved such energies by under 1% on average, and prefactors by up to threefold. A second search, on another potential, repeated 20 of 20 defects' barriers, and VASP's single points differed on 13 by under 1% on average (0.04 eV at most). A search can still miss a lower form or route. ", "about": "A current moves atoms by biasing their diffusion, and this gives that diffusion through the bulk, from the listed carriers alone. Their walks' count of parallel paths can be threefold off. A narrow line's surfaces and boundaries are usually faster. An activation energy is the slope of an Arrhenius plot at 300 °C, and includes the carrier's formation. An element's D is its drift speed under a unit force on its atoms, times kT. It counts only net transport. Cycles that swap like atoms add nothing to it, so a tracer can diffuse many times faster, with a lower activation energy. The faster element's drift first changes the composition, while a void needs whole formula units to leave, whose D is that with the composition kept. The divacancy has one vacancy of each element, and an antisite's vacancy is on the sites that the antisite has joined. Defects are dilute and in equilibrium, which a real film may be far from at 400 °C or less. All methods take their entropies from r²SCAN's classical harmonic vibrations, with any under 1.0 THz raised to that, and with an even thermal expansion to first order. Electrons' and spins' entropies are left out. A compound's formation energies are effective ones: the slope of the Arrhenius plot of a defect's number at 300 °C, at a fixed composition, which is about zero for the defect that holds an excess. An excess of either element is held in solution, though a real crystal may shed it as another phase. The temperatures stand for a working chip, an accelerated test and the hottest step in making its wiring, at zero pressure. The current's force isn't calculated here.", "carriers that rest as other defects, in r²SCAN": {"La interstitial": "La on Al's site and Al interstitial"}, "by composition": {"stoichiometric": {"in any direction": {"each carrier's activation energy at its limiting saddle, eV": {"Al vacancy": {"r²SCAN": 2.31, "PBEsol": 2.34, "RPBE": 2.09}, "La vacancy": {"r²SCAN": 2.02, "PBEsol": 2.17, "RPBE": 1.81}, "Al antisite with a vacancy": {"r²SCAN": 4.59, "PBEsol": 4.23, "RPBE": 4.15}, "La antisite with a vacancy": {"r²SCAN": 4.4, "PBEsol": 4.3, "RPBE": 3.85}, "divacancy": {"r²SCAN": 3.38, "PBEsol": 3.58, "RPBE": 3.09}, "Al interstitial": {"r²SCAN": 3.0, "PBEsol": 3.42, "RPBE": 2.96}, "La interstitial": {"r²SCAN": 6.04, "PBEsol": 5.6, "RPBE": 5.59}}, "Al": {"set mainly, in r²SCAN at 300 °C, by the": "Al vacancy", "activation energy, eV": {"r²SCAN": 2.31, "PBEsol": 2.34, "RPBE": 2.09, "spread": "0.25 eV, or 11% of their mean size"}, "r²SCAN prefactor, cm²/s": 0.02, "r²SCAN activation volume, in atoms' volumes": 0.96, "log10 of D, in cm²/s": {"100 °C": {"r²SCAN": -32.9, "PBEsol": -33.0, "RPBE": -30.0, "spread": 3.0}, "300 °C": {"r²SCAN": -22.1, "PBEsol": -22.0, "RPBE": -20.1, "spread": 2.0}, "400 °C": {"r²SCAN": -19.1, "PBEsol": -18.9, "RPBE": -17.4, "spread": 1.7}}}, "La": {"set mainly, in r²SCAN at 300 °C, by the": "La vacancy", "activation energy, eV": {"r²SCAN": 2.02, "PBEsol": 2.17, "RPBE": 1.81, "spread": "0.36 eV, or 18% of their mean size"}, "r²SCAN prefactor, cm²/s": 0.002, "r²SCAN activation volume, in atoms' volumes": 1.08, "log10 of D, in cm²/s": {"100 °C": {"r²SCAN": -30.1, "PBEsol": -32.9, "RPBE": -27.4, "spread": 5.5}, "300 °C": {"r²SCAN": -20.6, "PBEsol": -22.7, "RPBE": -18.8, "spread": 3.9}, "400 °C": {"r²SCAN": -17.9, "PBEsol": -19.8, "RPBE": -16.5, "spread": 3.3}}}, "whole formula units": {"set mainly, in r²SCAN at 300 °C, by the": "Al vacancy", "activation energy, eV": {"r²SCAN": 2.3, "PBEsol": 2.22, "RPBE": 2.09, "spread": "0.22 eV, or 10% of their mean size"}, "r²SCAN prefactor, cm²/s": 0.02, "r²SCAN activation volume, in atoms' volumes": 0.96, "log10 of D, in cm²/s": {"100 °C": {"r²SCAN": -32.8, "PBEsol": -33.0, "RPBE": -29.8, "spread": 3.2}, "300 °C": {"r²SCAN": -21.9, "PBEsol": -22.3, "RPBE": -20.0, "spread": 2.3}, "400 °C": {"r²SCAN": -18.9, "PBEsol": -19.5, "RPBE": -17.3, "spread": 2.2}}}}}, "0.2 at.% more Al": {"in any direction": {"each carrier's activation energy at its limiting saddle, eV": {"Al vacancy": {"r²SCAN": 2.88, "PBEsol": 2.83, "RPBE": 2.61}, "La vacancy": {"r²SCAN": 0.87, "PBEsol": 1.18, "RPBE": 0.77}, "Al antisite with a vacancy": {"r²SCAN": 1.71, "PBEsol": 1.77, "RPBE": 1.56}, "La antisite with a vacancy": {"r²SCAN": 6.7, "PBEsol": 6.27, "RPBE": 5.92}, "divacancy": {"r²SCAN": 2.81, "PBEsol": 3.08, "RPBE": 2.58}, "Al interstitial": {"r²SCAN": 2.43, "PBEsol": 2.93, "RPBE": 2.44}, "La interstitial": {"r²SCAN": 7.19, "PBEsol": 6.59, "RPBE": 6.62}}, "Al": {"set mainly, in r²SCAN at 300 °C, by the": "Al antisite with a vacancy", "activation energy, eV": {"r²SCAN": 1.73, "PBEsol": 1.75, "RPBE": 1.55, "spread": "0.20 eV, or 12% of their mean size"}, "r²SCAN prefactor, cm²/s": 3e-07, "r²SCAN activation volume, in atoms' volumes": 0.86, "log10 of D, in cm²/s": {"100 °C": {"r²SCAN": -29.9, "PBEsol": -30.5, "RPBE": -27.7, "spread": 2.8}, "300 °C": {"r²SCAN": -21.7, "PBEsol": -22.2, "RPBE": -20.4, "spread": 1.8}, "400 °C": {"r²SCAN": -19.5, "PBEsol": -19.9, "RPBE": -18.3, "spread": 1.6}}}, "La": {"set mainly, in r²SCAN at 300 °C, by the": "La vacancy", "activation energy, eV": {"r²SCAN": 0.87, "PBEsol": 1.18, "RPBE": 0.77, "spread": "0.41 eV, or 43% of their mean size"}, "r²SCAN prefactor, cm²/s": 5e-06, "r²SCAN activation volume, in atoms' volumes": 1.15, "log10 of D, in cm²/s": {"100 °C": {"r²SCAN": -17.0, "PBEsol": -21.3, "RPBE": -15.7, "spread": 5.6}, "300 °C": {"r²SCAN": -12.9, "PBEsol": -15.7, "RPBE": -12.1, "spread": 3.6}, "400 °C": {"r²SCAN": -11.8, "PBEsol": -14.1, "RPBE": -11.1, "spread": 3.0}}}, "whole formula units": {"set mainly, in r²SCAN at 300 °C, by the": "Al antisite with a vacancy", "activation energy, eV": {"r²SCAN": 1.73, "PBEsol": 1.75, "RPBE": 1.55, "spread": "0.20 eV, or 12% of their mean size"}, "r²SCAN prefactor, cm²/s": 4e-07, "r²SCAN activation volume, in atoms' volumes": 0.86, "log10 of D, in cm²/s": {"100 °C": {"r²SCAN": -29.7, "PBEsol": -30.3, "RPBE": -27.5, "spread": 2.8}, "300 °C": {"r²SCAN": -21.6, "PBEsol": -22.0, "RPBE": -20.2, "spread": 1.8}, "400 °C": {"r²SCAN": -19.3, "PBEsol": -19.7, "RPBE": -18.2, "spread": 1.5}}}}}, "0.2 at.% more La": {"in any direction": {"each carrier's activation energy at its limiting saddle, eV": {"Al vacancy": {"r²SCAN": 1.64, "PBEsol": 1.69, "RPBE": 1.5}, "La vacancy": {"r²SCAN": 3.36, "PBEsol": 3.48, "RPBE": 2.99}, "Al antisite with a vacancy": {"r²SCAN": 7.93, "PBEsol": 7.5, "RPBE": 7.09}, "La antisite with a vacancy": {"r²SCAN": 1.72, "PBEsol": 1.68, "RPBE": 1.49}, "divacancy": {"r²SCAN": 4.05, "PBEsol": 4.23, "RPBE": 3.68}, "Al interstitial": {"r²SCAN": 3.67, "PBEsol": 4.07, "RPBE": 3.55}, "La interstitial": {"r²SCAN": 4.7, "PBEsol": 4.29, "RPBE": 4.41}}, "Al": {"set mainly, in r²SCAN at 300 °C, by the": "Al vacancy", "activation energy, eV": {"r²SCAN": 1.64, "PBEsol": 1.69, "RPBE": 1.5, "spread": "0.18 eV, or 11% of their mean size"}, "r²SCAN prefactor, cm²/s": 0.001, "r²SCAN activation volume, in atoms' volumes": 0.65, "log10 of D, in cm²/s": {"100 °C": {"r²SCAN": -25.1, "PBEsol": -25.8, "RPBE": -23.3, "spread": 2.5}, "300 °C": {"r²SCAN": -17.3, "PBEsol": -17.8, "RPBE": -16.2, "spread": 1.6}, "400 °C": {"r²SCAN": -15.2, "PBEsol": -15.6, "RPBE": -14.2, "spread": 1.4}}}, "La": {"set mainly, in r²SCAN at 300 °C, by the": "La antisite with a vacancy", "activation energy, eV": {"r²SCAN": 1.72, "PBEsol": 1.68, "RPBE": 1.49, "spread": "0.23 eV, or 14% of their mean size"}, "r²SCAN prefactor, cm²/s": 9e-06, "r²SCAN activation volume, in atoms' volumes": 0.58, "log10 of D, in cm²/s": {"100 °C": {"r²SCAN": -28.3, "PBEsol": -27.9, "RPBE": -25.3, "spread": 3.0}, "300 °C": {"r²SCAN": -20.2, "PBEsol": -19.9, "RPBE": -18.3, "spread": 1.9}, "400 °C": {"r²SCAN": -17.9, "PBEsol": -17.7, "RPBE": -16.3, "spread": 1.6}}}, "whole formula units": {"set mainly, in r²SCAN at 300 °C, by the": "La antisite with a vacancy", "activation energy, eV": {"r²SCAN": 1.72, "PBEsol": 1.68, "RPBE": 1.5, "spread": "0.22 eV, or 14% of their mean size"}, "r²SCAN prefactor, cm²/s": 3e-05, "r²SCAN activation volume, in atoms' volumes": 0.58, "log10 of D, in cm²/s": {"100 °C": {"r²SCAN": -27.8, "PBEsol": -27.4, "RPBE": -24.9, "spread": 2.9}, "300 °C": {"r²SCAN": -19.7, "PBEsol": -19.5, "RPBE": -17.8, "spread": 1.9}, "400 °C": {"r²SCAN": -17.4, "PBEsol": -17.3, "RPBE": -15.9, "spread": 1.5}}}}}}, "for reference, copper, calculated alike": {"set mainly, in r²SCAN at 300 °C, by the": "Cu vacancy", "activation energy, eV": {"r²SCAN": 1.96, "PBEsol": 2.07, "RPBE": 1.68, "spread": "0.39 eV, or 20% of their mean size"}, "r²SCAN prefactor, cm²/s": 0.05, "r²SCAN activation volume, in atoms' volumes": 0.83, "log10 of D, in cm²/s": {"100 °C": {"r²SCAN": -27.8, "PBEsol": -29.3, "RPBE": -24.1, "spread": 5.2}, "300 °C": {"r²SCAN": -18.6, "PBEsol": -19.5, "RPBE": -16.1, "spread": 3.4}, "400 °C": {"r²SCAN": -16.0, "PBEsol": -16.8, "RPBE": -13.9, "spread": 2.9}}}, "doubts": ["Some of these results are doubtful; see the notes after them."], "notes_on_the_results": {"doubts": ["For the La interstitial: The potential's search left paths untried or unsettled that might be lower."]}}